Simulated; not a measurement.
{"formula": "Tl2TeAt4", "space_group": "I4/mmm", "property": "electric field gradients and quadrupole couplings", "method": {"name": "r²SCAN+rVV10", "program": "dft", "known_error": "In our tests on 74 crystals, 83 quadrupole couplings of various elements lay typically 10% from the measured ones, and within 25% four times in five, though small ones can be far off."}, "notes": ["The gradients are for atoms at rest. Vzz is the tensor's principal value of largest size.", "Spin–orbit coupling is left out, which can move the gradients at and beside Tl, Te and At. In our tests it moved some heavy elements' by next to nothing, and Bi's in Bi₂Se₃ by over half.", "We haven't compared a gradient at Tl and At with measurement, so the known error doesn't cover it.", "The remaining notes are on the crystal's structure and ground state.", "Nearly all the compounds of At from which the hull is built are copies of like elements' compounds, so a missing competing phase is likelier than usual.", "Spin–orbit coupling, left out unless a result names it, is strong in At. In our r²SCAN tests it raised four astatides' formation energies by 0.2 eV per At atom, lowered KAtF₄'s by as much, and narrowed the astatides' gaps by up to 0.9 eV.", "Without spin–orbit coupling, a narrow gap in r²SCAN+rVV10 of a compound of Sb, Te, Hg or Tl can be too wide as well as too narrow.", "With spin–orbit coupling a gap in r²SCAN+rVV10 is usually too narrow, so it needn't be nearer the real one than the gap without."], "values": {"sites": {"Tl": {"Vzz_1e21_V_per_m2": -0.74, "asymmetry": 0.0}, "Te": {"Vzz_1e21_V_per_m2": -127, "asymmetry": 0.0}, "At": {"Vzz_1e21_V_per_m2": 99.2, "asymmetry": 0.36, "Vzz_axis": "at right angles to c (towards a neighbouring Te)"}}}, "structure": {"cell": {"a": 8.343, "c": 8.717}, "sites": [["Tl", "4d", 0, 0.5, 0.25], ["Te", "2a", 0, 0, 0], ["At", "8h", 0.2602, 0.2602, 0]], "relaxed_in": "r²SCAN+rVV10", "starting_structure": "a guess, made by putting other elements into another crystal's structure, with its cell estimated from like compounds, by learned potentials and a fit to DFT's volumes"}, "ground_state": {"method": "r²SCAN+rVV10", "program": "dft", "energy_above_hull_meV_per_atom": 49, "magnetic_order": "none"}, "notes_on_the_results": {"notes": ["By Löwdin's projections, At's p orbital along the axis of Vzz holds 1.52 electrons, and the two across it 1.79 each on average. These counts move charge from anions to cations, so they compare only between sites with like neighbours, and to about 0.03 electron. In our tests such counts followed large changes of a gradient, but not always those of about 10%."]}, "run_times": {"this_property": ["r²SCAN+rVV10 single point with electric field gradients (7 atoms, 5×5×5 k-mesh): 13 s on 4 vCPUs (Intel Xeon).", "r²SCAN+rVV10 single point (7 atoms, 5×5×5 k-mesh): 40 s on 4 vCPUs (Intel Xeon).", "Together these used 3.5 vCPU-minutes."]}}